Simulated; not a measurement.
{"material": "P6/mmm Li₃N(10-10) on P4/n SrBr₂(100)", "family": "junctions of semiconductors and insulators", "design": {"substrate": "SrBr2", "film": "Li3N", "fit": 1}, "method": "One abrupt interface between two stoichiometric slabs in vacuum, at 0 K, with the film strained to the substrate. Indices are on the axes of each space group's standard setting. Each crystal was relaxed beforehand in r²SCAN+rVV10 in VASP. The learned potential PET-MAD ranked its faces and endings, and with D3 chose the arrangement, and but for magnetic metals and some other magnets set the film's thinning and inner displacements and each slab's far face, which DFT holds as they are. r²SCAN+rVV10 in our DFT code (PAW, 480 eV, dipole correction) relaxed up to 6 Å on each side of the interface, and the same atoms of each slab alone, for up to three pairs of endings. The values are those of the pair with the highest work of separation less the cost of its two cuts, which is the potential's less what the bare slabs gain in DFT. Band edges are those of the unstrained bulk crystals in HSE06, plus any spin–orbit shift from r²SCAN in VASP, lined up by the atoms' potentials in each slab's middle, and followed to the interface along any field there.", "check_against_measurements": {"summary": "The valence offsets were compared with published measurements on 103 pairs, whatever face was measured, and the conduction offsets on 40, many of them derived from measured gaps. They were 0.91 and 0.93 eV off (root mean square). Half of the valence offsets were within 0.38 eV, but 19 missed by over 1 eV, and the worst by 3.9 eV. Sorted afterwards, those with a face that is said to be made neutral by a partly filled plane, or with a warning of a field, did no better than predicting no change, and those with a gap of over 6 eV were about 1.2 eV off. The work and the dipole are unchecked. About a fifth of the library was added after this comparison: most of its magnets, ordered alloys and semimetals, every crystal of over 24 atoms, and those with Pr, Nd or a noble gas.", "properties": {"valence offset": {"bar": "missed, with a mean error in a change of 0.92 eV, against a bar of 0.35 and 1.76 for predicting no change", "least_change_taken_as_resolved": "0.95 eV"}, "conduction offset": {"bar": "missed, with a mean error in a change of 0.70 eV, against a bar of 0.35 and 1.42 for predicting no change", "least_change_taken_as_resolved": "0.95 eV"}}}, "warnings": ["Only those faces of SrBr₂ that have small cells were tried, so it may have one of lower energy.", "Nothing tests how far the two crystals would react in time, or whether this interface could be grown. Other faces, endings or oxygen contents can give very different values."], "caution": "Some of these results are doubtful; see the notes after them.", "substrate": {"formula": "SrBr2", "space_group": "P4/n", "lattice_lengths_A": [11.598, 11.598, 7.085], "face": "(100)", "cells_in_the_ending": 1, "outer_planes_before_relaxing": "Br₂, Sr₂ at 0.6 Å, Br₂ at 1.4 Å, SrBr₂ at 2.4 Å", "on_the_relaxed_bare_face": "each element's outermost atom lies at a depth of 0.0 Å for Br and 1.2 Å for Sr", "hse06_gap_eV": 5.51, "r2scan_rvv10_gap_without_spin_orbit_coupling_eV": 5.03, "spin_orbit_coupling_included": true, "bare_ionisation_energy_eV": 7.19, "bare_electron_affinity_eV": 1.68}, "film": {"formula": "Li3N", "space_group": "P6/mmm", "lattice_lengths_A": [3.611, 3.611, 3.853], "face": "(10-10)", "cells_in_the_ending": 1, "outer_planes_before_relaxing": "Li, LiN at 1.0 Å, Li at 2.1 Å", "on_the_relaxed_bare_face": "each element's outermost atom lies at a depth of 0.0 Å for Li and 1.1 Å for N", "note": "The lattice lengths are the unstrained crystal's, and the bare levels the strained film's.", "hse06_gap_eV": 2.01, "r2scan_rvv10_gap_without_spin_orbit_coupling_eV": 1.44, "spin_orbit_coupling_included": false, "bare_ionisation_energy_eV": 3.26, "bare_electron_affinity_eV": 1.26}, "fit": "6 cells of Li₃N(10-10) on 1 of SrBr₂(100), with [1-210] along [001], in 82.2 Å² and 252 atoms; the film is strained by +0.3% and −1.9% in the plane and +0.7% along its normal", "values": {"valence_offset_eV": 3.81, "conduction_offset_eV": 0.3, "work_of_separation_J_per_m2": 0.45, "shortest_distance_across_A": 2.42, "interface_dipole_eV": -0.12, "alignment": "staggered (type II), with the lower conduction edge in SrBr₂ and the higher valence edge in Li₃N"}, "standard_errors": {}, "definitions": {"valence_offset_eV": "The film's valence edge less the substrate's.", "conduction_offset_eV": "The film's conduction edge less the substrate's.", "work_of_separation_J_per_m2": "The energy to part the interface into two relaxed slabs, with the film still strained.", "shortest_distance_across_A": "The shortest distance between an atom of the substrate and one of the film.", "interface_dipole_eV": "How far joining raises the film's levels against the substrate's, from where a common vacuum level puts them."}, "search": ["the learned potential PET-MAD, with D3's dispersion, relaxed 30 placings of 3 pairs of endings, and has a work of separation of 0.65 J/m² for this one", "SrBr₂ ends, before relaxing and in one cell of its face, in Br₂, Sr₂ at 0.6 Å, Br₂ at 1.4 Å, SrBr₂ at 2.4 Å", "Li₃N ends, before relaxing and in one cell of its face, in Li, LiN at 1.0 Å, Li at 2.1 Å"], "other_endings": ["in the same DFT with SrBr₂ ending in Br, Br at 0.9 Å, Sr₂ at 1.6 Å, Br₂ at 2.3 Å (the cut goes through a plane of Br₂, and leaves it partly filled, with Br), which ranks 0.12 J/m² behind: valence offset +3.48 eV, conduction offset −0.03 eV, dipole −0.91 eV and work of separation 0.29 J/m², with a bare ionisation energy of 7.65 eV for SrBr₂ and N–Sr nearest across (its joined cell's furthest atom, of Br, moved 1.03 Å; less sure, for a rearranged bare slab)", "in the same DFT with SrBr₂ ending in Br, Br at 0.9 Å, Sr₂ at 1.6 Å, Br₂ at 2.3 Å (the cut goes through a plane of Br₂, and leaves it partly filled, with Br), which ranks 0.13 J/m² behind: valence offset +3.42 eV, conduction offset −0.08 eV, dipole −0.86 eV and work of separation 0.28 J/m², with a bare ionisation energy of 7.54 eV for SrBr₂ and Li–Br nearest across (its joined cell's furthest atom, of Br, moved 2.68 Å; less sure, for a rearranged joined cell and a rearranged bare slab)"], "bonding": "shortest distance across 2.42 Å (N–Sr, the film's atom first); contacts within 1.17 times their covalent radii and 0.7 Å of both atoms' shortest: N–Sr 1.2 per nm² at 2.42 Å, Li–Br 7.3 per nm² at 2.45–2.72 Å, Li–Sr 2.4 per nm² at 2.86–2.95 Å", "structure": {"cell_A": [[7.085, 0.0, 0.0], [0.0, 11.598, 0.0], [0.0, 0.0, 61.44]], "symbols": "Br Br Sr Sr Br Br Sr Br Br Br Br Sr Sr Br Br Br Br Sr Sr Br Br Sr Br Br Br Br Sr Sr Br Br Br Br Sr Sr Br Br Sr Br Br Br Br Sr Sr Br Br Br Br Sr Sr Br Br Sr Br Br Br Br Sr Sr Br Br Li Li N Li Li Li N Li Li Li N Li Li Li N Li Li Li N Li Li Li N Li Li Li N Li Li Li N Li Li Li N Li Li Li N Li Li Li N Li Li Li N Li Li Li N Li Li Li N Li Li Li N Li Li Li N Li Li Li N Li Li Li N Li Li Li N Li Li Li N Li Li Li N Li Li Li N Li Li Li N Li Li Li N Li Li Li N Li Li Li N Li Li Li N Li Li Li N Li Li Li N Li Li Li N Li Li Li N Li Li Li N Li Li Li N Li Li Li N Li Li Li N Li Li Li N Li Li Li N Li Li Li N Li Li Li N Li Li Li N Li Li Li N Li Li Li N Li Li Li N Li Li Li N Li Li Li N Li Li Li N Li Li Li N Li Li Li N Li", "substrate_atoms": 60, "positions_from_the_learned_potential_A": [[4.48, 1.16, 6.72], [0.74, 10.4, 6.66], [5.27, 3.66, 7.89], [1.83, 8.13, 7.98], [4.65, 8.9, 8.31], [0.86, 2.47, 8.3], [6.13, 11.53, 8.96], [6.99, 5.93, 9.04], [3.39, 5.66, 9.11], [0.66, 9.24, 10.44], [4.36, 2.34, 10.43], [1.67, 3.87, 10.95], [5.24, 7.52, 11.12], [0.68, 1.0, 11.65], [4.4, 10.5, 11.66], [2.64, 6.89, 12.61], [6.33, 4.78, 12.64], [1.76, 9.88, 13.18], [5.32, 1.88, 13.34], [2.64, 3.35, 13.97], [6.33, 8.21, 14.03], [1.0, 5.8, 15.06], [0.0, 0.0, 15.06], [3.54, 0.0, 15.06], [6.33, 3.39, 16.08], [2.64, 8.25, 16.15], [5.32, 9.72, 16.78], [1.76, 1.72, 16.94], [6.33, 6.82, 17.47], [2.64, 4.71, 17.5], [4.45, 1.09, 18.41], [0.76, 10.58, 18.44], [5.32, 4.08, 18.98], [1.76, 7.68, 19.14], [4.45, 9.15, 19.77], [0.76, 2.41, 19.83], [6.08, 0.0, 20.86], [0.0, 5.8, 20.86], [3.54, 5.8, 20.86], [0.76, 9.18, 21.88], [4.45, 2.45, 21.94], [1.76, 3.92, 22.57], [5.32, 7.52, 22.74], [0.76, 1.02, 23.27], [4.45, 10.51, 23.3], [3.13, 7.34, 24.99], [6.45, 4.7, 24.35], [1.74, 10.09, 24.57], [5.22, 1.81, 24.87], [2.87, 3.56, 25.33], [6.75, 8.14, 25.4], [1.08, 5.51, 26.85], [6.71, 10.58, 28.22], [3.24, 11.53, 26.82], [6.43, 2.67, 27.58], [2.15, 7.77, 28.8], [4.59, 8.73, 27.43], [1.32, 1.16, 29.33], [5.68, 6.16, 28.35], [2.82, 3.82, 28.89], [1.06, 5.83, 54.78], [2.84, 7.76, 53.76], [2.83, 5.83, 53.72], [4.6, 5.83, 52.69], [2.83, 5.83, 51.64], [1.06, 7.77, 50.61], [1.06, 5.83, 50.61], [2.83, 5.83, 49.59], [1.06, 5.83, 48.52], [2.83, 7.77, 47.48], [2.83, 5.83, 47.48], [4.6, 5.83, 46.44], [2.83, 5.83, 45.37], [1.06, 7.77, 44.33], [1.06, 5.83, 44.33], [2.83, 5.83, 43.29], [1.06, 5.83, 42.22], [2.83, 7.77, 41.18], [2.83, 5.83, 41.18], [4.6, 5.83, 40.14], [2.83, 5.83, 39.07], [1.06, 7.77, 38.03], [1.06, 5.83, 38.03], [2.83, 5.83, 36.99], [1.06, 5.83, 35.92], [2.83, 7.76, 34.9], [2.82, 5.83, 34.95], [4.57, 5.93, 33.9], [2.8, 5.86, 32.79], [1.06, 7.78, 31.67], [1.02, 5.85, 31.88], [2.86, 5.88, 30.65], [1.06, 1.96, 54.78], [2.84, 3.9, 53.76], [2.83, 1.96, 53.72], [4.6, 1.96, 52.69], [2.83, 1.97, 51.64], [1.06, 3.9, 50.61], [1.06, 1.97, 50.61], [2.83, 1.97, 49.59], [1.06, 1.97, 48.52], [2.83, 3.9, 47.48], [2.83, 1.97, 47.48], [4.6, 1.97, 46.44], [2.83, 1.97, 45.37], [1.06, 3.9, 44.33], [1.06, 1.97, 44.33], [2.83, 1.97, 43.29], [1.06, 1.97, 42.22], [2.83, 3.9, 41.18], [2.83, 1.97, 41.18], [4.6, 1.97, 40.14], [2.83, 1.97, 39.07], [1.06, 3.9, 38.03], [1.06, 1.97, 38.03], [2.83, 1.97, 36.99], [1.06, 1.97, 35.92], [2.86, 3.89, 34.86], [2.84, 1.95, 34.9], [4.87, 2.02, 33.75], [2.89, 1.77, 32.9], [0.94, 3.96, 31.65], [1.23, 1.94, 31.68], [2.9, 2.73, 31.07], [1.06, 9.69, 54.78], [2.84, 0.03, 53.76], [2.83, 9.7, 53.72], [4.6, 9.7, 52.69], [2.83, 9.7, 51.64], [1.06, 0.04, 50.61], [1.06, 9.7, 50.61], [2.83, 9.7, 49.59], [1.06, 9.7, 48.52], [2.83, 0.03, 47.48], [2.83, 9.7, 47.48], [4.6, 9.7, 46.44], [2.83, 9.7, 45.37], [1.06, 0.03, 44.33], [1.06, 9.7, 44.33], [2.83, 9.7, 43.29], [1.06, 9.7, 42.22], [2.83, 0.03, 41.18], [2.83, 9.7, 41.18], [4.6, 9.7, 40.14], [2.83, 9.7, 39.07], [1.06, 0.03, 38.03], [1.06, 9.7, 38.03], [2.83, 9.7, 36.99], [1.06, 9.7, 35.92], [2.82, 0.03, 34.94], [2.83, 9.7, 34.92], [4.6, 9.76, 33.85], [2.83, 9.74, 32.81], [1.13, 0.02, 32.07], [1.06, 9.75, 31.85], [2.75, 9.59, 30.71], [4.61, 5.83, 54.78], [6.38, 7.76, 53.76], [6.37, 5.83, 53.72], [1.06, 5.83, 52.69], [6.37, 5.83, 51.64], [4.6, 7.77, 50.61], [4.6, 5.83, 50.61], [6.37, 5.83, 49.59], [4.6, 5.83, 48.52], [6.37, 7.77, 47.48], [6.37, 5.83, 47.48], [1.06, 5.83, 46.44], [6.37, 5.83, 45.37], [4.6, 7.77, 44.33], [4.6, 5.83, 44.33], [6.37, 5.83, 43.29], [4.6, 5.83, 42.22], [6.37, 7.77, 41.18], [6.37, 5.83, 41.18], [1.06, 5.83, 40.14], [6.37, 5.83, 39.07], [4.6, 7.77, 38.03], [4.6, 5.83, 38.03], [6.37, 5.83, 36.99], [4.6, 5.83, 35.92], [6.36, 7.79, 34.92], [6.37, 5.87, 34.95], [1.06, 5.82, 33.88], [6.36, 5.95, 32.86], [4.59, 7.84, 31.74], [4.59, 5.93, 31.92], [6.32, 5.94, 30.74], [4.61, 1.96, 54.78], [6.38, 3.9, 53.76], [6.37, 1.96, 53.72], [1.06, 1.96, 52.69], [6.37, 1.97, 51.64], [4.6, 3.9, 50.61], [4.6, 1.97, 50.61], [6.37, 1.97, 49.59], [4.6, 1.97, 48.52], [6.37, 3.9, 47.48], [6.37, 1.97, 47.48], [1.06, 1.97, 46.44], [6.37, 1.97, 45.37], [4.6, 3.9, 44.33], [4.6, 1.97, 44.33], [6.37, 1.97, 43.29], [4.6, 1.97, 42.22], [6.37, 3.9, 41.18], [6.37, 1.97, 41.18], [1.06, 1.97, 40.14], [6.37, 1.97, 39.07], [4.6, 3.9, 38.03], [4.6, 1.97, 38.03], [6.37, 1.97, 36.99], [4.6, 1.97, 35.92], [6.36, 3.93, 34.92], [6.4, 2.01, 34.99], [0.91, 2.11, 33.78], [6.44, 1.92, 31.96], [4.73, 4.06, 31.95], [4.59, 2.11, 31.67], [4.99, 2.53, 29.81], [4.61, 9.69, 54.78], [6.38, 0.03, 53.76], [6.37, 9.7, 53.72], [1.06, 9.7, 52.69], [6.37, 9.7, 51.64], [4.6, 0.04, 50.61], [4.6, 9.7, 50.61], [6.37, 9.7, 49.59], [4.6, 9.7, 48.52], [6.37, 0.03, 47.48], [6.37, 9.7, 47.48], [1.06, 9.7, 46.44], [6.37, 9.7, 45.37], [4.6, 0.03, 44.33], [4.6, 9.7, 44.33], [6.37, 9.7, 43.29], [4.6, 9.7, 42.22], [6.37, 0.03, 41.18], [6.37, 9.7, 41.18], [1.06, 9.7, 40.14], [6.37, 9.7, 39.07], [4.6, 0.03, 38.03], [4.6, 9.7, 38.03], [6.37, 9.7, 36.99], [4.6, 9.7, 35.92], [6.41, 0.07, 34.89], [6.37, 9.72, 34.91], [1.05, 9.61, 33.87], [6.36, 9.74, 32.77], [4.54, 0.11, 31.54], [4.58, 9.78, 31.76], [6.44, 9.81, 30.65]], "relaxed_positions_A": [[4.48, 1.16, 6.72], [0.74, 10.4, 6.66], [5.27, 3.66, 7.89], [1.83, 8.13, 7.98], [4.65, 8.9, 8.31], [0.86, 2.47, 8.3], [6.13, 11.53, 8.96], [6.99, 5.93, 9.04], [3.39, 5.66, 9.11], [0.66, 9.24, 10.44], [4.36, 2.34, 10.43], [1.67, 3.87, 10.95], [5.24, 7.52, 11.12], [0.68, 1.0, 11.65], [4.4, 10.5, 11.66], [2.64, 6.89, 12.61], [6.33, 4.78, 12.64], [1.76, 9.88, 13.18], [5.32, 1.88, 13.34], [2.64, 3.35, 13.97], [6.33, 8.21, 14.03], [1.0, 5.8, 15.06], [0.0, 0.0, 15.06], [3.54, 0.0, 15.06], [6.33, 3.39, 16.08], [2.64, 8.25, 16.15], [5.32, 9.72, 16.78], [1.76, 1.72, 16.94], [6.33, 6.82, 17.47], [2.64, 4.71, 17.5], [4.45, 1.09, 18.41], [0.76, 10.58, 18.44], [5.32, 4.08, 18.98], [1.76, 7.68, 19.14], [4.45, 9.15, 19.77], [0.76, 2.41, 19.83], [6.08, 0.0, 20.86], [0.0, 5.8, 20.86], [3.54, 5.8, 20.86], [0.76, 9.18, 21.88], [4.45, 2.45, 21.94], [1.76, 3.92, 22.57], [5.32, 7.52, 22.74], [0.76, 1.02, 23.27], [4.45, 10.51, 23.3], [3.19, 7.37, 24.96], [6.46, 4.62, 24.32], [1.69, 10.11, 24.73], [5.33, 1.73, 25.06], [2.9, 3.55, 25.27], [6.81, 7.95, 25.29], [1.11, 5.5, 26.88], [6.87, 11.04, 26.98], [3.33, 11.61, 26.9], [6.44, 2.9, 27.68], [2.15, 7.97, 28.56], [4.75, 8.87, 27.37], [1.27, 1.16, 29.32], [5.7, 6.3, 28.33], [2.85, 3.81, 28.82], [1.08, 5.86, 54.74], [2.85, 7.8, 53.73], [2.85, 5.86, 53.68], [4.62, 5.86, 52.66], [2.85, 5.87, 51.61], [1.08, 7.8, 50.57], [1.08, 5.87, 50.57], [2.85, 5.87, 49.55], [1.08, 5.87, 48.48], [2.85, 7.8, 47.44], [2.85, 5.87, 47.44], [4.62, 5.87, 46.4], [2.85, 5.87, 45.33], [1.08, 7.8, 44.29], [1.08, 5.87, 44.29], [2.85, 5.87, 43.26], [1.08, 5.87, 42.18], [2.85, 7.8, 41.14], [2.85, 5.87, 41.14], [4.62, 5.87, 40.11], [2.85, 5.87, 39.03], [1.08, 7.8, 37.99], [1.08, 5.87, 38.0], [2.85, 5.87, 36.96], [1.08, 5.87, 35.88], [2.84, 7.79, 34.85], [2.84, 5.86, 34.88], [4.59, 5.96, 33.85], [2.81, 5.91, 32.75], [1.07, 7.8, 31.58], [1.03, 5.87, 31.78], [2.87, 5.86, 30.6], [1.08, 2.0, 54.74], [2.85, 3.93, 53.73], [2.85, 2.0, 53.68], [4.62, 2.0, 52.66], [2.85, 2.0, 51.61], [1.08, 3.94, 50.57], [1.08, 2.0, 50.57], [2.85, 2.0, 49.55], [1.08, 2.0, 48.48], [2.85, 3.93, 47.44], [2.85, 2.0, 47.44], [4.62, 2.0, 46.4], [2.85, 2.0, 45.33], [1.08, 3.93, 44.29], [1.08, 2.0, 44.29], [2.85, 2.0, 43.26], [1.08, 2.0, 42.18], [2.85, 3.93, 41.14], [2.85, 2.0, 41.14], [4.62, 2.0, 40.11], [2.85, 2.0, 39.03], [1.08, 3.93, 37.99], [1.08, 2.0, 38.0], [2.85, 2.0, 36.96], [1.08, 2.0, 35.88], [2.88, 3.92, 34.82], [2.86, 1.98, 34.83], [4.83, 2.02, 33.73], [2.89, 1.78, 32.84], [0.9, 3.98, 31.61], [1.21, 1.95, 31.61], [2.88, 2.78, 31.04], [1.08, 9.73, 54.74], [2.85, 0.07, 53.73], [2.85, 9.73, 53.68], [4.62, 9.73, 52.66], [2.85, 9.73, 51.61], [1.08, 0.07, 50.57], [1.08, 9.73, 50.57], [2.85, 9.73, 49.55], [1.08, 9.73, 48.48], [2.85, 0.07, 47.44], [2.85, 9.73, 47.44], [4.62, 9.73, 46.4], [2.85, 9.73, 45.33], [1.08, 0.07, 44.29], [1.08, 9.73, 44.29], [2.85, 9.73, 43.26], [1.08, 9.73, 42.18], [2.85, 0.07, 41.14], [2.85, 9.73, 41.14], [4.62, 9.73, 40.11], [2.85, 9.73, 39.03], [1.08, 0.07, 37.99], [1.08, 9.73, 38.0], [2.85, 9.73, 36.96], [1.08, 9.73, 35.88], [2.83, 0.06, 34.9], [2.85, 9.73, 34.82], [4.61, 9.77, 33.81], [2.86, 9.79, 32.7], [1.11, 0.05, 32.04], [1.07, 9.79, 31.72], [2.76, 9.62, 30.59], [4.62, 5.86, 54.74], [6.4, 7.8, 53.73], [6.39, 5.86, 53.68], [1.08, 5.86, 52.66], [6.39, 5.87, 51.61], [4.62, 7.8, 50.57], [4.62, 5.87, 50.57], [6.39, 5.87, 49.55], [4.62, 5.87, 48.48], [6.39, 7.8, 47.44], [6.39, 5.87, 47.44], [1.08, 5.87, 46.4], [6.39, 5.87, 45.33], [4.62, 7.8, 44.29], [4.62, 5.87, 44.29], [6.39, 5.87, 43.26], [4.62, 5.87, 42.18], [6.39, 7.8, 41.14], [6.39, 5.87, 41.14], [1.08, 5.87, 40.11], [6.39, 5.87, 39.03], [4.62, 7.8, 37.99], [4.62, 5.87, 38.0], [6.39, 5.87, 36.96], [4.62, 5.87, 35.88], [6.38, 7.81, 34.88], [6.38, 5.89, 34.89], [1.07, 5.82, 33.83], [6.38, 6.01, 32.81], [4.6, 7.84, 31.61], [4.6, 5.94, 31.84], [6.31, 5.93, 30.7], [4.62, 2.0, 54.74], [6.4, 3.93, 53.73], [6.39, 2.0, 53.68], [1.08, 2.0, 52.66], [6.39, 2.0, 51.61], [4.62, 3.94, 50.57], [4.62, 2.0, 50.57], [6.39, 2.0, 49.55], [4.62, 2.0, 48.48], [6.39, 3.93, 47.44], [6.39, 2.0, 47.44], [1.08, 2.0, 46.4], [6.39, 2.0, 45.33], [4.62, 3.93, 44.29], [4.62, 2.0, 44.29], [6.39, 2.0, 43.26], [4.62, 2.0, 42.18], [6.39, 3.93, 41.14], [6.39, 2.0, 41.14], [1.08, 2.0, 40.11], [6.39, 2.0, 39.03], [4.62, 3.93, 37.99], [4.62, 2.0, 38.0], [6.39, 2.0, 36.96], [4.62, 2.0, 35.88], [6.37, 3.96, 34.88], [6.41, 2.03, 34.91], [0.94, 2.15, 33.75], [6.43, 1.93, 32.0], [4.75, 4.07, 31.98], [4.57, 2.13, 31.63], [5.0, 2.64, 29.82], [4.62, 9.73, 54.74], [6.4, 0.07, 53.73], [6.39, 9.73, 53.68], [1.08, 9.73, 52.66], [6.39, 9.73, 51.61], [4.62, 0.07, 50.57], [4.62, 9.73, 50.57], [6.39, 9.73, 49.55], [4.62, 9.73, 48.48], [6.39, 0.07, 47.44], [6.39, 9.73, 47.44], [1.08, 9.73, 46.4], [6.39, 9.73, 45.33], [4.62, 0.07, 44.29], [4.62, 9.73, 44.29], [6.39, 9.73, 43.26], [4.62, 9.73, 42.18], [6.39, 0.07, 41.14], [6.39, 9.73, 41.14], [1.08, 9.73, 40.11], [6.39, 9.73, 39.03], [4.62, 0.07, 37.99], [4.62, 9.73, 38.0], [6.39, 9.73, 36.96], [4.62, 9.73, 35.88], [6.42, 0.09, 34.85], [6.39, 9.74, 34.82], [1.08, 9.63, 33.81], [6.37, 9.78, 32.74], [4.54, 0.16, 31.44], [4.61, 9.8, 31.59], [6.44, 9.78, 30.68]], "largest_force_eV_per_A": 0.051}, "notes_on_the_results": {"warnings": ["The joined cell has rearranged, moving an atom of Sr in SrBr₂ by 1.4 Å and an atom of Li in Li₃N by 1.7 Å, and another search could end elsewhere."]}, "run_times": ["structure search with the learned potential PET-MAD and D3 (252 atoms): 796 s on 16 vCPUs (AMD EPYC).", "r²SCAN+rVV10 potentials and edges of a bulk crystal in our DFT code, 2 runs (4 to 30 atoms): 4 to 19 s each on 16 vCPUs (AMD EPYC, Intel Xeon).", "HSE06 band edges of a bulk crystal in our DFT code (30 atoms): 23 s on 60 vCPUs (AMD EPYC).", "HSE06 band edges of a bulk crystal in our DFT code (4 atoms): 6 s on 16 vCPUs (AMD EPYC).", "r²SCAN+rVV10 relaxation of a slab in our DFT code, 7 runs (60 to 252 atoms): 64 to 2,129 s each on 16 vCPUs (AMD EPYC, Intel Xeon).", "r²SCAN+rVV10 single point of a slab in our DFT code, 7 runs (60 to 252 atoms): 40 to 866 s each on 16 vCPUs (AMD EPYC, Intel Xeon)."]}